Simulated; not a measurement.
{"material": "Fd-3m Gd₂Sn₂O₇(110) on Fd-3m Si(110)", "family": "junctions of semiconductors and insulators", "design": {"substrate": "Si", "film": "Gd2Sn2O7", "fit": 1}, "method": "One abrupt interface between two stoichiometric slabs in vacuum, at 0 K, with the film strained to the substrate. Indices are on the axes of each space group's standard setting. Each crystal was relaxed beforehand in r²SCAN+rVV10 in VASP. The learned potential PET-MAD ranked its faces and endings, and with D3 chose the arrangement, and but for magnetic metals and some other magnets set the film's thinning and inner displacements and each slab's far face, which DFT holds as they are. r²SCAN+rVV10 in our DFT code (PAW, 480 eV, dipole correction) relaxed up to 6 Å on each side of the interface, and the same atoms of each slab alone, for up to three pairs of endings. The values are those of the pair with the highest work of separation less the cost of its two cuts, which is the potential's less what the bare slabs gain in DFT. Band edges are those of the unstrained bulk crystals in HSE06, plus any spin–orbit shift from r²SCAN in VASP, lined up by the atoms' potentials in each slab's middle, and followed to the interface along any field there.", "check_against_measurements": {"summary": "The valence offsets were compared with published measurements on 103 pairs, whatever face was measured, and the conduction offsets on 40, many of them derived from measured gaps. They were 0.91 and 0.93 eV off (root mean square). Half of the valence offsets were within 0.38 eV, but 19 missed by over 1 eV, and the worst by 3.9 eV. Sorted afterwards, those with a face that is said to be made neutral by a partly filled plane, or with a warning of a field, did no better than predicting no change, and those with a gap of over 6 eV were about 1.2 eV off. The work and the dipole are unchecked. About a fifth of the library was added after this comparison: most of its magnets, ordered alloys and semimetals, every crystal of over 24 atoms, and those with Pr, Nd or a noble gas.", "properties": {"valence offset": {"bar": "missed, with a mean error in a change of 0.92 eV, against a bar of 0.35 and 1.76 for predicting no change", "least_change_taken_as_resolved": "0.95 eV"}, "conduction offset": {"bar": "missed, with a mean error in a change of 0.70 eV, against a bar of 0.35 and 1.42 for predicting no change", "least_change_taken_as_resolved": "0.95 eV"}}}, "known_limit": "Where our DFT code holds a lanthanide's 4f shell in the core, it uses pslibrary's PAW files with an added f projector. That projector was set by agreement with VASP, so a repeat in VASP isn't wholly independent. Our DFT code often warns that a k-mesh, which is shifted off Γ, lacks the crystal's symmetry. For 107 bulk crystals with that warning, the HSE06 gaps were within 0.1 eV of VASP's. Its effect on the slabs is untested.", "warnings": ["The 4f electrons of Gd are held in the core, as for a trivalent atom, by pslibrary's PAW files with an added f projector that was set by agreement with VASP.", "Nothing tests how far the two crystals would react in time, or whether this interface could be grown. Other faces, endings or oxygen contents can give very different values."], "caution": "Some of these results are doubtful; see the notes after them.", "substrate": {"formula": "Si", "space_group": "Fd-3m", "lattice_lengths_A": [5.431, 5.431, 5.431], "face": "(110)", "cells_in_the_ending": 1, "outer_planes_before_relaxing": "Si₂, Si₂ at 1.9 Å", "hse06_gap_eV": 1.12, "r2scan_rvv10_gap_without_spin_orbit_coupling_eV": 0.72, "spin_orbit_coupling_included": false, "bare_ionisation_energy_eV": 5.53, "bare_electron_affinity_eV": 4.41}, "film": {"formula": "Gd2Sn2O7", "space_group": "Fd-3m", "lattice_lengths_A": [10.43, 10.43, 10.43], "face": "(110)", "cells_in_the_ending": 1, "outer_planes_before_relaxing": "GdSnO₂, O₂ at 0.6 Å, Gd₂Sn₂O₆ at 2.1 Å (the cut goes through a plane of Gd₂Sn₂O₄, and leaves it partly filled, with GdSnO₂)", "on_the_relaxed_bare_face": "each element's outermost atom lies at a depth of 0.0 Å for O, 0.3 Å for Sn and 0.3 Å for Gd", "note": "The lattice lengths are the unstrained crystal's, and the bare levels the strained film's.", "hse06_gap_eV": 4.56, "r2scan_rvv10_gap_without_spin_orbit_coupling_eV": 3.6, "spin_orbit_coupling_included": true, "bare_ionisation_energy_eV": 7.14, "bare_electron_affinity_eV": 2.59}, "fit": "1 cell of Gd₂Sn₂O₇(110) on 4 of Si(110), with [1-10] along [1-10], in 83.4 Å² and 214 atoms; the film is strained by +4.1% and +4.1% in the plane and −2.6% along its normal", "values": {"valence_offset_eV": -2.35, "conduction_offset_eV": 1.09, "work_of_separation_J_per_m2": 1.79, "shortest_distance_across_A": 1.64, "interface_dipole_eV": -0.73, "alignment": "straddling (type I), with the lower conduction edge in Si and the higher valence edge in Si"}, "standard_errors": {}, "definitions": {"valence_offset_eV": "The film's valence edge less the substrate's.", "conduction_offset_eV": "The film's conduction edge less the substrate's.", "work_of_separation_J_per_m2": "The energy to part the interface into two relaxed slabs, with the film still strained.", "shortest_distance_across_A": "The shortest distance between an atom of the substrate and one of the film.", "interface_dipole_eV": "How far joining raises the film's levels against the substrate's, from where a common vacuum level puts them."}, "search": ["the learned potential PET-MAD, with D3's dispersion, relaxed 32 placings, and has a work of separation of 1.87 J/m² for this one", "Si ends, before relaxing and in one cell of its face, in Si₂, Si₂ at 1.9 Å", "Gd₂Sn₂O₇ ends, before relaxing and in one cell of its face, in GdSnO₂, O₂ at 0.6 Å, Gd₂Sn₂O₆ at 2.1 Å (the cut goes through a plane of Gd₂Sn₂O₄, and leaves it partly filled, with GdSnO₂)", "the far face of Si, away from the interface, is capped with hydrogen, which the count of atoms includes", "the potential has no spin, and was given Y in place of Gd"], "other_endings": [], "bonding": "shortest distance across 1.64 Å (O–Si, the film's atom first); contacts within 1.17 times their covalent radii and 0.7 Å of both atoms' shortest: O–Si 4.8 per nm² at 1.64–1.71 Å, Gd–Si 1.2 per nm² at 3.53 Å", "structure": {"cell_A": [[7.681, 0.0, 0.0], [0.0, 10.862, 0.0], [0.0, 0.0, 56.0]], "symbols": "Si Si Si Si Si Si Si Si Si Si Si Si Si Si Si Si Si Si Si Si Si Si Si Si H H Si Si Si Si Si Si Si Si Si Si Si Si Si Si Si Si Si Si Si Si Si Si Si Si H H Si Si Si Si Si Si Si Si Si Si Si Si Si Si Si Si Si Si Si Si Si Si Si Si H H Si Si Si Si Si Si Si Si Si Si Si Si Si Si Si Si Si Si Si Si Si Si Si Si H H O O Gd Sn O O Gd Gd Sn Sn O O O O O O O O O O Gd Gd Sn Sn O O O O Gd Gd Sn Sn O O O O O O O O O O Gd Gd Sn Sn O O O O Gd Gd Sn Sn O O O O O O O O O O Gd Gd Sn Sn O O O O Gd Gd Sn Sn O O O O O O O O O O Gd Gd Sn Sn O O O O Gd Gd Sn Sn O O O O O O O O Gd Sn O O", "substrate_atoms": 104, "positions_from_the_learned_potential_A": [[0.01, 1.35, 8.33], [1.93, 0.02, 8.33], [1.93, 4.08, 10.23], [0.01, 2.72, 10.23], [0.0, 1.36, 12.14], [1.92, 0.0, 12.15], [1.92, 4.07, 14.06], [0.0, 2.72, 14.06], [0.0, 1.36, 15.98], [1.92, 0.0, 15.98], [1.92, 4.07, 17.9], [0.0, 2.72, 17.9], [0.0, 1.36, 19.82], [1.92, 0.0, 19.82], [1.92, 4.07, 21.74], [0.0, 2.72, 21.74], [0.0, 1.36, 23.66], [1.92, 0.0, 23.66], [1.9, 4.06, 25.55], [7.68, 2.68, 25.6], [0.02, 1.32, 27.55], [1.91, 10.76, 27.66], [2.11, 4.08, 29.15], [0.2, 2.82, 29.4], [0.01, 2.22, 7.12], [1.93, 10.01, 7.12], [0.01, 6.79, 8.33], [1.93, 5.45, 8.33], [1.93, 9.51, 10.23], [0.01, 8.15, 10.23], [0.0, 6.79, 12.14], [1.92, 5.44, 12.15], [1.92, 9.5, 14.06], [0.0, 8.15, 14.06], [0.0, 6.79, 15.98], [1.92, 5.43, 15.98], [1.92, 9.5, 17.9], [0.0, 8.15, 17.9], [0.0, 6.79, 19.82], [1.92, 5.43, 19.82], [1.92, 9.5, 21.74], [0.0, 8.15, 21.74], [0.0, 6.79, 23.66], [1.92, 5.43, 23.66], [1.94, 9.53, 25.62], [0.02, 8.18, 25.57], [7.63, 6.83, 27.48], [1.89, 5.5, 27.4], [1.68, 9.11, 29.56], [7.42, 7.82, 29.62], [0.01, 7.65, 7.12], [1.93, 4.58, 7.12], [3.85, 1.35, 8.33], [5.77, 0.02, 8.33], [5.77, 4.08, 10.23], [3.85, 2.72, 10.23], [3.84, 1.36, 12.14], [5.76, 0.0, 12.15], [5.76, 4.07, 14.06], [3.84, 2.72, 14.06], [3.84, 1.36, 15.98], [5.76, 0.0, 15.98], [5.76, 4.07, 17.9], [3.84, 2.72, 17.9], [3.84, 1.36, 19.82], [5.76, 0.0, 19.82], [5.76, 4.07, 21.74], [3.84, 2.72, 21.74], [3.84, 1.36, 23.66], [5.76, 0.0, 23.66], [5.74, 4.02, 25.53], [3.81, 2.68, 25.61], [3.83, 1.37, 27.58], [5.74, 10.84, 27.43], [6.09, 4.33, 29.36], [4.2, 3.07, 29.34], [3.85, 2.22, 7.12], [5.77, 10.01, 7.12], [3.85, 6.79, 8.33], [5.77, 5.45, 8.33], [5.77, 9.51, 10.23], [3.85, 8.15, 10.23], [3.84, 6.79, 12.14], [5.76, 5.44, 12.15], [5.76, 9.5, 14.06], [3.84, 8.15, 14.06], [3.84, 6.79, 15.98], [5.76, 5.43, 15.98], [5.76, 9.5, 17.9], [3.84, 8.15, 17.9], [3.84, 6.79, 19.82], [5.76, 5.43, 19.82], [5.76, 9.5, 21.74], [3.84, 8.15, 21.74], [3.84, 6.79, 23.66], [5.76, 5.43, 23.66], [5.76, 9.5, 25.54], [3.84, 8.14, 25.62], [3.85, 6.74, 27.55], [5.79, 5.43, 27.38], [5.5, 9.35, 29.24], [3.74, 7.92, 29.63], [3.85, 7.65, 7.12], [5.77, 4.58, 7.12], [0.77, 1.15, 48.88], [4.3, 1.15, 48.88], [6.38, 10.78, 48.58], [2.54, 0.05, 48.64], [4.07, 9.44, 48.48], [1.0, 9.44, 48.48], [4.45, 2.58, 46.92], [0.62, 2.58, 46.92], [4.38, 8.2, 46.93], [0.7, 8.19, 46.93], [6.38, 1.13, 46.89], [2.54, 3.71, 46.82], [2.54, 7.29, 46.85], [6.38, 8.87, 47.17], [2.54, 0.88, 46.85], [6.38, 4.01, 47.03], [4.22, 9.47, 45.37], [4.83, 6.67, 45.66], [0.25, 6.67, 45.66], [0.86, 9.47, 45.37], [2.54, 5.26, 45.32], [6.38, 10.85, 45.05], [2.54, 10.8, 45.12], [6.38, 5.25, 45.36], [0.9, 1.25, 44.88], [0.33, 4.02, 44.89], [4.75, 4.02, 44.88], [4.17, 1.25, 44.88], [0.62, 8.05, 43.4], [4.46, 8.05, 43.4], [0.62, 2.62, 43.4], [4.46, 2.62, 43.4], [2.54, 6.72, 43.4], [6.38, 9.38, 43.4], [6.38, 1.66, 43.4], [2.54, 3.57, 43.4], [6.38, 6.29, 43.4], [2.54, 9.81, 43.4], [0.3, 3.98, 41.88], [0.94, 1.26, 41.88], [4.14, 1.25, 41.88], [4.77, 3.98, 41.88], [6.38, 10.77, 41.61], [2.54, 5.33, 41.6], [6.38, 5.33, 41.6], [2.54, 10.77, 41.6], [4.77, 6.69, 41.33], [4.14, 9.41, 41.33], [0.94, 9.41, 41.33], [0.3, 6.68, 41.33], [4.46, 2.62, 39.81], [0.62, 2.62, 39.81], [4.46, 8.05, 39.81], [0.62, 8.05, 39.81], [6.38, 1.29, 39.81], [2.54, 3.94, 39.81], [2.54, 7.09, 39.81], [6.38, 9.0, 39.81], [2.54, 0.86, 39.81], [6.38, 4.37, 39.81], [4.14, 9.41, 38.29], [4.78, 6.69, 38.29], [0.3, 6.68, 38.29], [0.93, 9.41, 38.28], [2.54, 5.33, 38.02], [6.38, 10.76, 38.01], [2.54, 10.76, 38.01], [6.38, 5.33, 38.01], [0.93, 1.25, 37.74], [0.3, 3.98, 37.74], [4.78, 3.98, 37.74], [4.14, 1.25, 37.74], [0.59, 8.03, 36.25], [4.44, 8.01, 36.31], [0.65, 2.63, 36.26], [4.43, 2.64, 36.28], [2.53, 6.76, 36.23], [6.34, 9.33, 36.26], [6.39, 1.67, 36.22], [2.54, 3.54, 36.32], [6.34, 6.3, 36.18], [2.57, 9.83, 36.18], [0.31, 4.1, 34.83], [1.06, 1.37, 34.69], [4.15, 1.24, 34.78], [4.75, 4.07, 34.83], [6.15, 10.78, 34.56], [2.52, 5.44, 34.31], [6.36, 5.33, 34.35], [2.52, 10.78, 34.37], [4.77, 6.67, 33.97], [4.16, 9.47, 33.99], [0.89, 9.51, 34.07], [0.24, 6.7, 34.08], [4.49, 2.75, 32.96], [0.58, 2.83, 32.93], [4.4, 8.04, 32.52], [0.61, 8.07, 32.61], [6.42, 1.27, 32.9], [2.53, 3.84, 32.9], [2.46, 7.26, 32.76], [6.42, 9.03, 32.6], [2.76, 0.91, 32.58], [6.38, 4.16, 32.68], [5.16, 10.48, 30.45], [1.35, 9.69, 31.15], [7.06, 0.01, 31.35], [3.12, 0.53, 30.65], [0.38, 1.91, 30.75], [4.3, 2.26, 30.77]], "relaxed_positions_A": [[0.01, 1.35, 8.33], [1.93, 0.02, 8.33], [1.93, 4.08, 10.23], [0.01, 2.72, 10.23], [0.0, 1.36, 12.14], [1.92, 0.0, 12.15], [1.92, 4.07, 14.06], [0.0, 2.72, 14.06], [0.0, 1.36, 15.98], [1.92, 0.0, 15.98], [1.92, 4.07, 17.9], [0.0, 2.72, 17.9], [0.0, 1.36, 19.82], [1.92, 0.0, 19.82], [1.92, 4.07, 21.74], [0.0, 2.72, 21.74], [0.0, 1.36, 23.66], [1.92, 0.0, 23.66], [1.9, 4.03, 25.53], [7.67, 2.67, 25.6], [0.04, 1.36, 27.59], [1.91, 10.76, 27.69], [2.18, 3.9, 29.01], [0.13, 2.93, 29.42], [0.01, 2.22, 7.12], [1.93, 10.01, 7.12], [0.01, 6.79, 8.33], [1.93, 5.45, 8.33], [1.93, 9.51, 10.23], [0.01, 8.15, 10.23], [0.0, 6.79, 12.14], [1.92, 5.44, 12.15], [1.92, 9.5, 14.06], [0.0, 8.15, 14.06], [0.0, 6.79, 15.98], [1.92, 5.43, 15.98], [1.92, 9.5, 17.9], [0.0, 8.15, 17.9], [0.0, 6.79, 19.82], [1.92, 5.43, 19.82], [1.92, 9.5, 21.74], [0.0, 8.15, 21.74], [0.0, 6.79, 23.66], [1.92, 5.43, 23.66], [1.93, 9.55, 25.63], [0.02, 8.18, 25.59], [7.61, 6.81, 27.5], [1.9, 5.48, 27.37], [1.64, 9.12, 29.56], [7.38, 7.83, 29.65], [0.01, 7.65, 7.12], [1.93, 4.58, 7.12], [3.85, 1.35, 8.33], [5.77, 0.02, 8.33], [5.77, 4.08, 10.23], [3.85, 2.72, 10.23], [3.84, 1.36, 12.14], [5.76, 0.0, 12.15], [5.76, 4.07, 14.06], [3.84, 2.72, 14.06], [3.84, 1.36, 15.98], [5.76, 0.0, 15.98], [5.76, 4.07, 17.9], [3.84, 2.72, 17.9], [3.84, 1.36, 19.82], [5.76, 0.0, 19.82], [5.76, 4.07, 21.74], [3.84, 2.72, 21.74], [3.84, 1.36, 23.66], [5.76, 0.0, 23.66], [5.75, 4.02, 25.55], [3.82, 2.68, 25.6], [3.8, 1.42, 27.61], [5.74, 10.88, 27.51], [6.11, 4.61, 29.6], [4.36, 3.12, 29.4], [3.85, 2.22, 7.12], [5.77, 10.01, 7.12], [3.85, 6.79, 8.33], [5.77, 5.45, 8.33], [5.77, 9.51, 10.23], [3.85, 8.15, 10.23], [3.84, 6.79, 12.14], [5.76, 5.44, 12.15], [5.76, 9.5, 14.06], [3.84, 8.15, 14.06], [3.84, 6.79, 15.98], [5.76, 5.43, 15.98], [5.76, 9.5, 17.9], [3.84, 8.15, 17.9], [3.84, 6.79, 19.82], [5.76, 5.43, 19.82], [5.76, 9.5, 21.74], [3.84, 8.15, 21.74], [3.84, 6.79, 23.66], [5.76, 5.43, 23.66], [5.77, 9.53, 25.58], [3.84, 8.16, 25.62], [3.88, 6.71, 27.51], [5.8, 5.37, 27.43], [5.46, 9.35, 29.3], [3.71, 7.92, 29.56], [3.85, 7.65, 7.12], [5.77, 4.58, 7.12], [0.82, 1.19, 48.96], [4.35, 1.2, 48.96], [6.43, 10.82, 48.66], [2.59, 0.1, 48.72], [4.12, 9.49, 48.56], [1.05, 9.49, 48.56], [4.51, 2.62, 47.0], [0.67, 2.62, 47.0], [4.43, 8.24, 47.01], [0.75, 8.24, 47.01], [6.43, 1.18, 46.96], [2.59, 3.76, 46.9], [2.59, 7.33, 46.93], [6.43, 8.92, 47.25], [2.59, 0.93, 46.93], [6.43, 4.05, 47.1], [4.27, 9.52, 45.45], [4.88, 6.71, 45.73], [0.3, 6.71, 45.74], [0.91, 9.51, 45.45], [2.59, 5.3, 45.39], [6.43, 10.9, 45.12], [2.59, 10.84, 45.2], [6.43, 5.29, 45.44], [0.95, 1.3, 44.96], [0.38, 4.06, 44.96], [4.8, 4.06, 44.96], [4.22, 1.3, 44.95], [0.67, 8.09, 43.48], [4.51, 8.09, 43.48], [0.67, 2.66, 43.48], [4.51, 2.66, 43.48], [2.59, 6.77, 43.48], [6.43, 9.42, 43.48], [6.43, 1.71, 43.47], [2.59, 3.62, 43.48], [6.43, 6.33, 43.48], [2.59, 9.85, 43.48], [0.35, 4.02, 41.95], [0.99, 1.3, 41.96], [4.19, 1.3, 41.96], [4.82, 4.02, 41.95], [6.43, 10.81, 41.68], [2.59, 5.38, 41.68], [6.43, 5.38, 41.68], [2.59, 10.81, 41.68], [4.83, 6.73, 41.41], [4.19, 9.46, 41.41], [0.99, 9.46, 41.41], [0.35, 6.73, 41.4], [4.51, 2.66, 39.88], [0.67, 2.66, 39.89], [4.51, 8.09, 39.89], [0.67, 8.1, 39.89], [6.43, 1.34, 39.89], [2.59, 3.99, 39.88], [2.59, 7.14, 39.88], [6.43, 9.05, 39.89], [2.59, 0.9, 39.88], [6.43, 4.42, 39.88], [4.19, 9.46, 38.36], [4.83, 6.73, 38.36], [0.35, 6.73, 38.37], [0.98, 9.46, 38.36], [2.59, 5.38, 38.09], [6.43, 10.81, 38.09], [2.59, 10.81, 38.09], [6.43, 5.38, 38.09], [0.98, 1.3, 37.82], [0.35, 4.03, 37.82], [4.83, 4.03, 37.81], [4.19, 1.3, 37.81], [0.71, 8.14, 36.28], [4.55, 8.0, 36.33], [0.7, 2.68, 36.33], [4.49, 2.69, 36.34], [2.59, 6.81, 36.29], [6.42, 9.37, 36.33], [6.44, 1.75, 36.29], [2.59, 3.56, 36.41], [6.37, 6.33, 36.26], [2.57, 9.89, 36.25], [0.39, 4.16, 34.91], [1.1, 1.4, 34.77], [4.2, 1.29, 34.84], [4.78, 4.14, 34.9], [6.2, 10.8, 34.59], [2.55, 5.5, 34.36], [6.42, 5.38, 34.42], [2.57, 10.84, 34.42], [4.83, 6.74, 34.06], [4.2, 9.52, 34.08], [0.96, 9.54, 34.12], [0.3, 6.76, 34.15], [4.56, 2.8, 33.01], [0.64, 2.85, 32.98], [4.44, 8.1, 32.58], [0.64, 8.12, 32.65], [6.47, 1.31, 32.93], [2.6, 3.9, 32.89], [2.51, 7.33, 32.82], [6.46, 9.11, 32.66], [2.77, 0.97, 32.63], [6.45, 4.21, 32.78], [5.08, 10.43, 30.54], [1.39, 9.75, 31.13], [7.06, 0.08, 31.29], [3.1, 0.62, 30.68], [0.33, 2.04, 30.79], [4.47, 2.25, 30.79]], "largest_force_eV_per_A": 0.044}, "notes_on_the_results": {"warnings": ["Alone, the slab of Si has states deep in its gap, as a face that isn't fully reconstructed does. Its bare levels, the dipole and the work may therefore be far from a real surface's, and so may the line-up where the crystals hardly bond.", "In the slab of Gd₂Sn₂O₇, the elements' potentials have shifted from the bulk's by amounts that differ by 0.43 eV, and their mean places its edges.", "Gd₂Sn₂O₇'s bare levels, and so the dipole, are those of its partly filled plane, and may be far from a real surface's. So may the line-up, where the crystals hardly bond.", "The joined cell has rearranged, moving an atom of O in Gd₂Sn₂O₇ by 1.5 Å, and another search could end elsewhere.", "The crystals have begun to react or mix, and the values include that. These atoms have lost at least half of their shortest bonds to their own crystal, and are bonded to the other: 2 O of Gd₂Sn₂O₇ (from Sn to Si)."]}, "run_times": ["structure search with the learned potential PET-MAD and D3 (214 atoms): 504 s on 16 vCPUs (Intel Xeon).", "r²SCAN+rVV10 potentials and edges of a bulk crystal in our DFT code (2 atoms): 5 s on 16 vCPUs (Intel Xeon).", "HSE06 band edges of a bulk crystal in our DFT code (2 atoms): 6 s on 16 vCPUs (Intel Xeon).", "r²SCAN+rVV10 potentials and edges of a bulk crystal in our DFT code (22 atoms): 8 s on 16 vCPUs (AMD EPYC).", "HSE06 band edges of a bulk crystal in our DFT code (22 atoms): 67 s on 60 vCPUs (AMD EPYC).", "r²SCAN+rVV10 relaxation of a slab in our DFT code, 3 runs (110 to 214 atoms): 352 to 3,964 s each on 16 vCPUs (AMD EPYC).", "r²SCAN+rVV10 single point of a slab in our DFT code, 2 runs (110 to 214 atoms): 232 to 1,388 s each on 16 vCPUs (AMD EPYC).", "r²SCAN+rVV10 relaxation of a slab in our DFT code (104 atoms): 74 s on 16 vCPUs (AMD EPYC).", "r²SCAN+rVV10 single point of a slab in our DFT code (104 atoms): 33 s on 16 vCPUs (AMD EPYC)."]}